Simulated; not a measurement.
{"formula": "Fr2AgAs", "space_group": "Cmcm", "property": "effective masses", "method": {"name": "r²SCAN+rVV10 without spin–orbit coupling or phonons, as the bare bands' conductivity masses, averaged over each edge's carriers at 300 K", "program": "The DFT code and BoltzTraP2 26.3.1", "known_error": "In our tests against HSE06 with spin–orbit coupling, r²SCAN's mean masses were 8% off for the electrons of 12 semiconductors and 13% off for the holes of nine, which were mostly too light."}, "notes": ["A carrier's mass is the harmonic mean over directions.", "The distance to the next band is the least at one k-point, among the states within 0.1 eV of the edge.", "The remaining notes are on the crystal's structure and ground state.", "Nearly all the compounds of Fr from which the hull is built are copies of like elements' compounds, so a missing competing phase is likelier than usual."], "caution": "The crystal's structure or ground state is in some doubt; see the notes after the results.", "values": {"electron_mass_mₑ": 0.27, "electron_masses_by_direction_mₑ": {"along c": 0.21, "along a": 0.24, "along b": 0.48}, "electron_density_of_states_mass_mₑ": 0.3, "effective_density_of_conduction_states_at_300_K_per_cm3": 4.2e+18, "conduction_bottom_at": "Γ", "distance_to_the_next_conduction_band_eV": 0.13, "hole_mass_mₑ": 1.2, "hole_masses_by_direction_mₑ": {"along a": 0.64, "along c": 1.9, "along b": 2.3}, "hole_density_of_states_mass_mₑ": 1.2, "effective_density_of_valence_states_at_300_K_per_cm3": 3.3e+19, "valence_top_at": "Γ", "distance_to_the_next_valence_band_eV": 0.5}, "structure": {"cell": {"a": 11.349, "b": 8.088, "c": 6.539}, "sites": [["Fr", "8g", 0.1709, 0.3501, 0.25], ["Ag", "4a", 0, 0, 0], ["As", "4c", 0, 0.7606, 0.25]], "relaxed_in": "r²SCAN+rVV10", "starting_structure": "a guess, made by putting other elements into another crystal's structure, with its cell estimated from like compounds, by learned potentials and a fit to DFT's volumes"}, "ground_state": {"method": "r²SCAN+rVV10", "program": "dft", "energy_above_hull_meV_per_atom": 0, "magnetic_order": "none"}, "notes_on_the_results": {"notes": ["The remaining notes are on the crystal's structure and ground state.", "At its size, the gap in r²SCAN+rVV10 is typically 20 to 40% too narrow, by our tests, and can be under half the real one."]}, "run_times": {"this_property": ["r²SCAN+rVV10 single point with band energies (8 atoms, 36 k-points, bands at 39 k-points): 31 s on 4 vCPUs (Intel Xeon).", "r²SCAN+rVV10 single point with band energies, 5 runs (8 atoms, 36 k-points): from 10 s (bands at 123 k-points) to 45 s (bands at 249 k-points) on 16 vCPUs, summing to 2.2 min.", "BoltzTraP2, band interpolation and Boltzmann transport (8 atoms, 4 bands, 579 irreducible k-points): 12 s on 4 vCPUs (Intel Xeon).", "Together these used 38 vCPU-minutes."]}}